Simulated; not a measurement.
{"formula": "LiAcSi", "space_group": "P6_3/mmc", "property": "plasma frequency and Fermi velocity", "method": {"name": "r²SCAN", "program": "The DFT code and BoltzTraP2 26.3.1", "known_error": "In our tests on 28 metals, its plasma frequencies missed the measured ones by 13% in the median and were mostly too high, most of all in the magnets Fe and FeSn, at 1.7 and 2.6 times the measured."}, "notes": ["BoltzTraP2 interpolated the bands from 720 irreducible k-points. The sums over the Fermi surface are at 300 K, without spin–orbit coupling. The plasma frequency is Drude's, unscreened. All electrons are taken to have one mean free path λ, which isn't calculated. Correlations that make electrons heavier are left out."], "caution": "Some of these results are doubtful; see the notes after them.", "structure": {"cell": {"a": 4.632, "c": 8.314}, "sites": [["Li", "2c", "1/3", "2/3", 0.25], ["Ac", "2a", 0, 0, 0], ["Si", "2d", "1/3", "2/3", 0.75]], "relaxed_in": "r²SCAN", "starting_structure": "a guess, made by putting other elements into another crystal's structure, and relaxing or resizing it with learned potentials"}, "values": {"plasma_frequency_eV": 1.37, "rms_fermi_velocity_1e5_m_per_s": 4.73, "resistivity_times_mean_free_path_1e-16_ohm_m2": 128, "lowest_plasma_frequency_eV": 1.32, "highest_plasma_frequency_eV": 1.4, "resistivity_times_mean_free_path_along_best_axis_1e-16_ohm_m2": 125, "resistivity_times_mean_free_path_along_worst_axis_1e-16_ohm_m2": 134}, "ground_state": {"method": "r²SCAN", "program": "dft", "energy_above_hull_meV_per_atom": 0, "magnetic_order": "none"}, "notes_on_the_results": {"notes": ["The plasma frequency is 1.40 eV in the ab plane and 1.32 along c, with a root mean square of 1.37. On their own k-mesh, these sums have 0.083 states per eV and atom at the Fermi level.", "The resistivity times λ is 125 × 10⁻¹⁶ Ω m² in the ab plane and 134 along c, with a harmonic mean of 128.", "In this method it has few carriers, whose number rests on a slight overlap of the bands, so these figures are only rough."]}, "run_times": {"this_property": ["r²SCAN single point with band energies, 2 runs (6 atoms, 405 k-points): 5 s (bands at 56 k-points) and 8 s (bands at 120 k-points) on 4 vCPUs (AMD EPYC).", "r²SCAN single point with band energies, 5 runs (6 atoms, 405 k-points): from 8 s (bands at 320 k-points) to 20 s (bands at 720 k-points) on 16 vCPUs (Intel Xeon), summing to 57 s.", "BoltzTraP2, band interpolation and Boltzmann transport, 4 runs (6 atoms, 4 bands): from 4 s (56 irreducible k-points) to 6 s (720 irreducible k-points) on 4 vCPUs (AMD EPYC), summing to 19 s.", "Together these used 17 vCPU-minutes."]}}